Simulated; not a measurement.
{"material": "I4/mmm OsAl₂(001) on Pca2₁ HfO₂(100)", "family": "junctions of semiconductors and insulators", "design": {"substrate": "HfO2 Pca2_1", "film": "OsAl2", "fit": 1}, "method": "One abrupt interface between two stoichiometric slabs in vacuum, at 0 K, with the film strained to the substrate. Indices are on the axes of each space group's standard setting. Each crystal was relaxed beforehand in r²SCAN+rVV10 in VASP. The learned potential PET-MAD ranked its faces and endings, and with D3 chose the arrangement, and but for magnetic metals and some other magnets set the film's thinning and inner displacements and each slab's far face, which DFT holds as they are. r²SCAN+rVV10 in our DFT code (PAW, 480 eV, dipole correction) relaxed up to 6 Å on each side of the interface, and the same atoms of each slab alone, for up to three pairs of endings. The values are those of the pair with the highest work of separation less the cost of its two cuts, which is the potential's less what the bare slabs gain in DFT. Band edges are those of the unstrained bulk crystals in HSE06, plus any spin–orbit shift from r²SCAN in VASP, lined up by the atoms' potentials in each slab's middle, and followed to the interface along any field there.", "check_against_measurements": {"summary": "The valence offsets were compared with published measurements on 103 pairs, whatever face was measured, and the conduction offsets on 40, many of them derived from measured gaps. They were 0.91 and 0.93 eV off (root mean square). Half of the valence offsets were within 0.38 eV, but 19 missed by over 1 eV, and the worst by 3.9 eV. Sorted afterwards, those with a face that is said to be made neutral by a partly filled plane, or with a warning of a field, did no better than predicting no change, and those with a gap of over 6 eV were about 1.2 eV off. The work and the dipole are unchecked. About a fifth of the library was added after this comparison: most of its magnets, ordered alloys and semimetals, every crystal of over 24 atoms, and those with Pr, Nd or a noble gas.", "properties": {"valence offset": {"bar": "missed, with a mean error in a change of 0.92 eV, against a bar of 0.35 and 1.76 for predicting no change", "least_change_taken_as_resolved": "0.95 eV"}, "conduction offset": {"bar": "missed, with a mean error in a change of 0.70 eV, against a bar of 0.35 and 1.42 for predicting no change", "least_change_taken_as_resolved": "0.95 eV"}}}, "known_limit": "Our DFT code often warns that a k-mesh, which is shifted off Γ, lacks the crystal's symmetry. For 107 bulk crystals with that warning, the HSE06 gaps were within 0.1 eV of VASP's. Its effect on the slabs is untested.", "warnings": ["Nothing tests how far the two crystals would react in time, or whether this interface could be grown. Other faces, endings or oxygen contents can give very different values."], "caution": "Some of these results are doubtful; see the notes after them.", "substrate": {"formula": "HfO2", "space_group": "Pca2_1", "lattice_lengths_A": [5.223, 5.015, 5.037], "face": "(100)", "cells_in_the_ending": 1, "outer_planes_before_relaxing": "O, O at 0.5 Å, Hf at 1.1 Å, Hf at 1.4 Å (the cut goes through a plane of O₂, and leaves it partly filled, with O)", "on_the_relaxed_bare_face": "each element's outermost atom lies at a depth of 0.0 Å for O and 0.9 Å for Hf", "hse06_gap_eV": 6.04, "r2scan_rvv10_gap_without_spin_orbit_coupling_eV": 4.95, "spin_orbit_coupling_included": true, "bare_ionisation_energy_eV": 8.76, "bare_electron_affinity_eV": 2.72}, "film": {"formula": "OsAl2", "space_group": "I4/mmm", "lattice_lengths_A": [3.149, 3.149, 8.285], "face": "(001)", "cells_in_the_ending": 1, "outer_planes_before_relaxing": "Al, Os at 1.3 Å, Al at 2.7 Å", "on_the_relaxed_bare_face": "each element's outermost atom lies at a depth of 0.0 Å for Al and 1.3 Å for Os", "note": "The lattice lengths are the unstrained crystal's, and the bare levels the strained film's.", "hse06_gap_eV": 1.03, "r2scan_rvv10_gap_without_spin_orbit_coupling_eV": 0.5, "spin_orbit_coupling_included": true, "bare_ionisation_energy_eV": 3.89, "bare_electron_affinity_eV": 2.86}, "fit": "5 cells of OsAl₂(001) on 2 of HfO₂(100), with [2-10] along [011], in 50.5 Å² and 174 atoms; the film is strained by +1.2% and +0.7% in the plane and −0.5% along its normal", "values": {"valence_offset_eV": 3.53, "conduction_offset_eV": -1.47, "work_of_separation_J_per_m2": 2.26, "shortest_distance_across_A": 1.79, "interface_dipole_eV": -1.33, "alignment": "straddling (type I), with the lower conduction edge in OsAl₂ and the higher valence edge in OsAl₂"}, "standard_errors": {}, "definitions": {"valence_offset_eV": "The film's valence edge less the substrate's.", "conduction_offset_eV": "The film's conduction edge less the substrate's.", "work_of_separation_J_per_m2": "The energy to part the interface into two relaxed slabs, with the film still strained.", "shortest_distance_across_A": "The shortest distance between an atom of the substrate and one of the film.", "interface_dipole_eV": "How far joining raises the film's levels against the substrate's, from where a common vacuum level puts them."}, "search": ["the learned potential PET-MAD, with D3's dispersion, relaxed 32 placings, and has a work of separation of 2.08 J/m² for this one", "HfO₂ ends, before relaxing and in one cell of its face, in O, O at 0.5 Å, Hf at 1.1 Å, Hf at 1.4 Å (the cut goes through a plane of O₂, and leaves it partly filled, with O)", "OsAl₂ ends, before relaxing and in one cell of its face, in Al, Os at 1.3 Å, Al at 2.7 Å"], "other_endings": [], "bonding": "shortest distance across 1.79 Å (Al–O, the film's atom first); contacts within 1.17 times their covalent radii and 0.7 Å of both atoms' shortest: Al–O 7.9 per nm² at 1.79–1.83 Å, Al–Hf 4.0 per nm² at 2.97–3.14 Å", "structure": {"cell_A": [[5.015, 5.037, 0.0], [-5.015, 5.037, 0.0], [0.0, 0.0, 56.0]], "symbols": "O O Hf Hf O O O O Hf Hf O O O O Hf Hf O O O O Hf Hf O O O O Hf Hf O O O O Hf Hf O O O O Hf Hf O O O O Hf Hf O O O O Hf Hf O O O O Hf Hf O O O O Hf Hf O O O O Hf Hf O O O O Hf Hf O O O O Hf Hf O O Al Os Al Al Os Al Al Os Al Al Os Al Al Os Al Al Os Al Al Os Al Al Os Al Al Os Al Al Os Al Al Os Al Al Os Al Al Os Al Al Os Al Al Os Al Al Os Al Al Os Al Al Os Al Al Os Al Al Os Al Al Os Al Al Os Al Al Os Al Al Os Al Al Os Al Al Os Al Al Os Al Al Os Al Al Os Al Al Os Al", "substrate_atoms": 84, "positions_from_the_learned_potential_A": [[0.01, 8.85, 6.63], [-2.55, 6.16, 6.82], [1.2, 2.53, 7.57], [-1.22, 4.99, 7.75], [2.72, 3.43, 8.44], [0.08, 1.29, 8.68], [0.11, 3.79, 9.22], [-2.28, 5.88, 9.56], [-1.2, 7.55, 10.16], [-3.84, 5.01, 10.48], [2.18, 3.27, 11.05], [-0.18, 6.3, 11.47], [-0.19, 8.81, 11.78], [-2.87, 5.73, 12.27], [1.17, 2.52, 12.79], [-1.17, 5.04, 13.13], [2.87, 3.21, 13.65], [0.2, 1.26, 14.18], [0.2, 3.78, 14.34], [-2.15, 5.73, 14.88], [-1.17, 7.56, 15.4], [-3.85, 5.04, 15.74], [2.15, 3.21, 16.26], [-0.2, 6.3, 16.8], [-0.2, 8.82, 16.95], [-2.87, 5.73, 17.49], [1.17, 2.52, 18.01], [-1.17, 5.04, 18.35], [2.87, 3.21, 18.87], [0.17, 1.26, 19.4], [0.19, 3.75, 19.71], [-2.19, 5.84, 20.11], [-1.13, 7.56, 20.59], [-3.86, 5.13, 20.96], [2.41, 3.47, 21.68], [-0.21, 6.3, 22.01], [-0.07, 8.81, 22.22], [-2.86, 5.88, 22.84], [0.76, 2.09, 23.73], [-1.16, 5.29, 23.74], [1.96, 3.66, 24.44], [-0.43, 0.5, 24.47], [0.01, 3.82, 6.63], [2.46, 6.16, 6.82], [1.2, 7.57, 7.57], [3.79, 4.99, 7.75], [-2.29, 3.43, 8.44], [0.08, 6.32, 8.68], [0.11, 8.83, 9.22], [2.74, 5.88, 9.56], [-1.2, 2.52, 10.16], [1.18, 5.01, 10.48], [-2.84, 3.27, 11.05], [-0.18, 1.26, 11.47], [-0.19, 3.77, 11.78], [2.15, 5.73, 12.27], [1.17, 7.56, 12.79], [3.85, 5.04, 13.13], [-2.15, 3.21, 13.65], [0.2, 6.3, 14.18], [0.2, 8.82, 14.34], [2.87, 5.73, 14.88], [-1.17, 2.52, 15.4], [1.17, 5.04, 15.74], [-2.87, 3.21, 16.26], [-0.2, 1.26, 16.8], [-0.2, 3.78, 16.95], [2.15, 5.73, 17.49], [1.17, 7.56, 18.01], [3.85, 5.04, 18.35], [-2.15, 3.21, 18.87], [0.19, 6.28, 19.43], [0.23, 8.83, 19.61], [2.78, 5.77, 20.14], [-1.22, 2.46, 20.6], [1.09, 5.01, 21.03], [-2.7, 3.44, 21.54], [-0.15, 1.34, 21.97], [-0.05, 3.85, 22.69], [2.19, 5.95, 22.73], [1.38, 7.68, 23.19], [3.36, 4.48, 23.29], [-2.14, 3.42, 24.33], [-0.11, 7.06, 24.43], [-1.71, 8.21, 49.37], [-2.71, 6.19, 48.07], [-1.71, 8.21, 46.75], [-2.71, 6.19, 45.3], [-1.71, 8.21, 44.0], [-2.71, 6.19, 42.66], [-1.7, 8.21, 41.21], [-2.71, 6.19, 39.87], [-1.7, 8.21, 38.54], [-2.71, 6.19, 37.08], [-1.71, 8.21, 35.75], [-2.71, 6.19, 34.42], [-1.7, 8.21, 32.96], [-2.71, 6.19, 31.63], [-1.71, 8.21, 30.31], [-2.7, 6.19, 28.84], [-1.68, 8.22, 27.66], [-2.72, 6.17, 26.24], [0.3, 2.16, 49.37], [4.31, 5.18, 48.07], [0.3, 2.16, 46.75], [4.31, 5.19, 45.3], [0.3, 2.16, 44.0], [4.31, 5.19, 42.66], [0.3, 2.16, 41.21], [4.31, 5.19, 39.87], [0.3, 2.16, 38.54], [4.31, 5.19, 37.08], [0.3, 2.16, 35.75], [4.31, 5.19, 34.42], [0.3, 2.16, 32.96], [4.31, 5.19, 31.63], [0.3, 2.18, 30.31], [4.31, 5.22, 28.87], [0.31, 2.2, 27.5], [4.38, 5.24, 26.26], [-0.7, 5.19, 49.37], [-1.71, 3.17, 48.07], [-0.7, 5.19, 46.75], [-1.7, 3.17, 45.3], [-0.7, 5.19, 44.0], [-1.7, 3.17, 42.66], [-0.7, 5.19, 41.21], [-1.71, 3.17, 39.87], [-0.7, 5.19, 38.54], [-1.7, 3.17, 37.08], [-0.7, 5.19, 35.75], [-1.7, 3.17, 34.42], [-0.7, 5.19, 32.96], [-1.71, 3.17, 31.63], [-0.71, 5.17, 30.32], [-1.7, 3.17, 28.81], [-0.7, 5.15, 27.46], [-1.86, 3.18, 26.14], [-3.71, 4.18, 49.37], [0.3, 7.2, 48.07], [-3.71, 4.18, 46.75], [0.3, 7.2, 45.3], [-3.71, 4.18, 44.0], [0.3, 7.2, 42.66], [-3.71, 4.18, 41.21], [0.3, 7.2, 39.87], [-3.71, 4.18, 38.54], [0.3, 7.2, 37.08], [-3.71, 4.18, 35.75], [0.3, 7.2, 34.42], [-3.71, 4.18, 32.96], [0.3, 7.2, 31.63], [-3.71, 4.18, 30.31], [0.31, 7.16, 28.86], [-3.74, 4.17, 27.64], [0.22, 7.2, 26.23], [2.31, 6.19, 49.37], [1.3, 4.18, 48.07], [2.31, 6.19, 46.75], [1.3, 4.18, 45.3], [2.31, 6.19, 44.0], [1.3, 4.18, 42.66], [2.31, 6.19, 41.21], [1.3, 4.18, 39.87], [2.31, 6.19, 38.54], [1.3, 4.18, 37.08], [2.31, 6.19, 35.75], [1.3, 4.18, 34.42], [2.31, 6.19, 32.96], [1.3, 4.18, 31.63], [2.31, 6.2, 30.32], [1.29, 4.2, 28.82], [2.3, 6.19, 27.54], [1.47, 4.13, 26.18]], "relaxed_positions_A": [[0.01, 8.85, 6.63], [-2.55, 6.16, 6.82], [1.2, 2.53, 7.57], [-1.22, 4.99, 7.75], [2.72, 3.43, 8.44], [0.08, 1.29, 8.68], [0.11, 3.79, 9.22], [-2.28, 5.88, 9.56], [-1.2, 7.55, 10.16], [-3.84, 5.01, 10.48], [2.18, 3.27, 11.05], [-0.18, 6.3, 11.47], [-0.19, 8.81, 11.78], [-2.87, 5.73, 12.27], [1.17, 2.52, 12.79], [-1.17, 5.04, 13.13], [2.87, 3.21, 13.65], [0.2, 1.26, 14.18], [0.2, 3.78, 14.34], [-2.15, 5.73, 14.88], [-1.17, 7.56, 15.4], [-3.85, 5.04, 15.74], [2.15, 3.21, 16.26], [-0.2, 6.3, 16.8], [-0.2, 8.82, 16.95], [-2.87, 5.73, 17.49], [1.17, 2.52, 18.01], [-1.17, 5.04, 18.35], [2.87, 3.21, 18.87], [0.19, 1.25, 19.34], [0.25, 3.76, 19.58], [-2.16, 5.78, 20.12], [-1.13, 7.55, 20.64], [-3.84, 5.02, 20.93], [2.29, 3.26, 21.83], [-0.12, 6.28, 21.99], [-0.2, 8.77, 22.27], [-2.88, 5.53, 22.77], [0.78, 1.95, 23.56], [-1.08, 5.19, 23.64], [1.11, 3.95, 24.3], [-0.49, 0.49, 24.34], [0.01, 3.82, 6.63], [2.46, 6.16, 6.82], [1.2, 7.57, 7.57], [3.79, 4.99, 7.75], [-2.29, 3.43, 8.44], [0.08, 6.32, 8.68], [0.11, 8.83, 9.22], [2.74, 5.88, 9.56], [-1.2, 2.52, 10.16], [1.18, 5.01, 10.48], [-2.84, 3.27, 11.05], [-0.18, 1.26, 11.47], [-0.19, 3.77, 11.78], [2.15, 5.73, 12.27], [1.17, 7.56, 12.79], [3.85, 5.04, 13.13], [-2.15, 3.21, 13.65], [0.2, 6.3, 14.18], [0.2, 8.82, 14.34], [2.87, 5.73, 14.88], [-1.17, 2.52, 15.4], [1.17, 5.04, 15.74], [-2.87, 3.21, 16.26], [-0.2, 1.26, 16.8], [-0.2, 3.78, 16.95], [2.15, 5.73, 17.49], [1.17, 7.56, 18.01], [3.85, 5.04, 18.35], [-2.15, 3.21, 18.87], [0.2, 6.29, 19.41], [0.2, 8.8, 19.57], [2.86, 5.67, 20.14], [-1.12, 2.51, 20.62], [1.15, 4.97, 21.02], [-2.89, 3.16, 21.38], [-0.04, 1.29, 21.84], [-0.35, 3.79, 22.17], [2.26, 5.79, 22.77], [1.43, 7.59, 23.16], [3.19, 4.19, 23.55], [-1.99, 3.33, 24.26], [-0.06, 7.0, 24.39], [-1.8, 8.28, 49.3], [-2.8, 6.26, 48.01], [-1.8, 8.28, 46.69], [-2.8, 6.26, 45.23], [-1.8, 8.28, 43.93], [-2.8, 6.26, 42.6], [-1.8, 8.28, 41.14], [-2.8, 6.26, 39.81], [-1.8, 8.28, 38.47], [-2.8, 6.26, 37.02], [-1.8, 8.28, 35.68], [-2.8, 6.26, 34.35], [-1.8, 8.28, 32.9], [-2.8, 6.26, 31.56], [-1.8, 8.27, 30.22], [-2.79, 6.27, 28.74], [-1.78, 8.32, 27.47], [-2.75, 6.34, 26.05], [0.21, 2.23, 49.3], [4.22, 5.25, 48.01], [0.21, 2.23, 46.69], [4.22, 5.26, 45.23], [0.21, 2.23, 43.93], [4.22, 5.26, 42.6], [0.21, 2.23, 41.14], [4.22, 5.26, 39.81], [0.21, 2.23, 38.47], [4.22, 5.26, 37.02], [0.21, 2.23, 35.68], [4.22, 5.26, 34.35], [0.21, 2.23, 32.9], [4.22, 5.26, 31.56], [0.21, 2.24, 30.22], [4.22, 5.27, 28.79], [0.21, 2.24, 27.5], [4.31, 5.34, 26.13], [-0.8, 5.26, 49.3], [-1.8, 3.24, 48.01], [-0.8, 5.25, 46.69], [-1.8, 3.24, 45.23], [-0.8, 5.26, 43.93], [-1.8, 3.24, 42.6], [-0.8, 5.26, 41.14], [-1.8, 3.24, 39.81], [-0.8, 5.26, 38.47], [-1.8, 3.24, 37.02], [-0.8, 5.26, 35.68], [-1.8, 3.24, 34.35], [-0.8, 5.26, 32.9], [-1.8, 3.24, 31.56], [-0.81, 5.25, 30.22], [-1.79, 3.24, 28.77], [-0.81, 5.23, 27.43], [-1.86, 3.23, 26.08], [-3.81, 4.25, 49.3], [0.21, 7.27, 48.01], [-3.81, 4.25, 46.69], [0.21, 7.27, 45.23], [-3.81, 4.25, 43.93], [0.21, 7.27, 42.6], [-3.81, 4.25, 41.14], [0.21, 7.27, 39.81], [-3.81, 4.25, 38.47], [0.21, 7.27, 37.02], [-3.81, 4.25, 35.68], [0.21, 7.27, 34.35], [-3.81, 4.25, 32.9], [0.21, 7.27, 31.56], [-3.8, 4.25, 30.21], [0.2, 7.25, 28.78], [-3.82, 4.24, 27.54], [0.17, 7.23, 26.15], [2.21, 6.26, 49.3], [1.21, 4.25, 48.01], [2.21, 6.26, 46.69], [1.21, 4.25, 45.23], [2.21, 6.26, 43.93], [1.21, 4.25, 42.6], [2.21, 6.26, 41.14], [1.21, 4.25, 39.81], [2.21, 6.26, 38.47], [1.21, 4.25, 37.02], [2.21, 6.26, 35.68], [1.21, 4.25, 34.35], [2.21, 6.26, 32.9], [1.21, 4.25, 31.56], [2.21, 6.26, 30.22], [1.2, 4.26, 28.76], [2.21, 6.26, 27.49], [1.19, 4.2, 26.09]], "largest_force_eV_per_A": 0.068}, "notes_on_the_results": {"warnings": ["HfO₂'s bare levels, and so the dipole, are those of its partly filled plane, and may be far from a real surface's. So may the line-up, where the crystals hardly bond.", "The slab of OsAl₂ carries a field, by which its levels are put 0.23 eV higher at the interface than in its middle. The values are less sure for that.", "Alone, the slab of OsAl₂ has states deep in its gap, as a face that isn't fully reconstructed does. Its bare levels, the dipole and the work may therefore be far from a real surface's, and so may the line-up where the crystals hardly bond.", "The joined cell has next to no gap in r²SCAN, so the offsets depend on how the states there are filled.", "The joined cell has rearranged, moving an atom of O in HfO₂ by 1.9 Å, and another search could end elsewhere."]}, "run_times": ["structure search with the learned potential PET-MAD and D3 (174 atoms): 467 s on 16 vCPUs (AMD EPYC).", "r²SCAN+rVV10 potentials and edges of a bulk crystal in our DFT code, 2 runs (3 to 12 atoms): 3 to 10 s each on 16 vCPUs (AMD EPYC, Intel Xeon).", "HSE06 band edges of a bulk crystal in our DFT code, 2 runs (3 to 12 atoms): 5 to 11 s each on 16 vCPUs (AMD EPYC).", "r²SCAN+rVV10 relaxation of a slab in our DFT code, 3 runs (84 to 174 atoms): 83 to 891 s each on 16 vCPUs (AMD EPYC, Intel Xeon).", "r²SCAN+rVV10 single point of a slab in our DFT code, 3 runs (84 to 174 atoms): 80 to 415 s each on 16 vCPUs (AMD EPYC)."]}